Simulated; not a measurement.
{"formula": "Cs2Sn2Ge2O7", "space_group": "P-3m1", "property": "effective masses", "method": {"name": "r²SCAN without spin–orbit coupling or phonons, as the bare bands' conductivity masses, averaged over each edge's carriers at 300 K", "program": "The DFT code and BoltzTraP2 26.3.1", "known_error": "We have no test on bands as narrow as its holes', whose masses depend strongly on the functional, and whose real carriers often hop as small polarons, while in our tests the electrons' masses of 12 semiconductors were 8% off HSE06's."}, "notes": ["A carrier's mass is the harmonic mean over directions.", "The distance to the next band is the least at one k-point, among the states within 0.1 eV of the edge.", "Coordinates of k are in the reciprocal axes of the conventional cell.", "The remaining notes are on the crystal's structure and ground state.", "The gap in r²SCAN is typically 20 to 30% too narrow, by our tests."], "structure": {"cell": {"a": 5.809, "c": 8.692}, "sites": [["Cs", "2d", "1/3", "2/3", 0.4029], ["Sn", "2d", "1/3", "2/3", 0.8761], ["Ge", "2c", 0, 0, 0.2014], ["O", "1a", 0, 0, 0], ["O", "6i", 0.1649, 0.8351, 0.7335]], "relaxed_in": "r²SCAN", "starting_structure": "a guess, made by putting other elements into another crystal's structure, and relaxing or resizing it with learned potentials"}, "values": {"electron_mass_mₑ": 0.66, "electron_masses_by_direction_mₑ": {"in the ab plane": 0.51, "along c": 1.7}, "electron_density_of_states_mass_mₑ": 1.1, "effective_density_of_conduction_states_at_300_K_per_cm3": 3e+19, "conduction_bottom_at": "K", "distance_to_the_next_conduction_band_eV": 1.78, "hole_mass_mₑ": 4.2, "hole_masses_by_direction_mₑ": {"in the ab plane": 3.4, "along c": 8.3}, "hole_density_of_states_mass_mₑ": 9.0, "effective_density_of_valence_states_at_300_K_per_cm3": 6.8e+20, "valence_top_at": "near k = (0.14, 0.06, 0)", "distance_to_the_next_valence_band_eV": 0.7}, "ground_state": {"method": "r²SCAN", "program": "dft", "energy_above_hull_meV_per_atom": 0, "magnetic_order": "none"}, "run_times": {"this_property": ["r²SCAN single point with band energies, 2 runs (13 atoms, 48 k-points): 10 s (bands at 1 k-point) and 13 s (bands at 31 k-points) on 4 vCPUs (Intel Xeon).", "r²SCAN single point with band energies, 4 runs (13 atoms, 48 k-points): from 9 s (bands at 108 k-points) to 20 s (bands at 192 k-points) on 16 vCPUs, summing to 58 s.", "BoltzTraP2, band interpolation and Boltzmann transport (13 atoms, 3 bands, 291 irreducible k-points): 3 s on 4 vCPUs (Intel Xeon).", "Together these used 17 vCPU-minutes."]}}